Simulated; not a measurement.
{"property": "how strain changes a point defect's energies", "host": "rutile GeO2", "formula": "GeO2", "defect": "Ag on a site of Ge", "symbol": "Ag_Ge", "method": "Plane-wave PAW DFT, in a supercell of 144 sites with one k-point away from Γ, Gaussian smearing of 0.01 eV and no symmetry, at 0 K and without vibrations, dispersion or spin–orbit coupling. Each charge starts from its own lowest site, structure and spin, which a search of many sites, rebonded shapes and random moves had found in r²SCAN and HSE06, without strain. HSE06 relaxed the atoms to 0.005 eV/Å without strain, and to 0.01 at each strain of the series. DD-r²SCAN and r²SCAN each moved the atoms again, without strain. Each method has its own lattice and elastic constants, and its cutoff's middle is 510 eV in HSE06, 570 eV in DD-r²SCAN and 570 eV in r²SCAN. DD-r²SCAN is a dielectric-dependent global hybrid on r²SCAN, whose 24.9% of exact exchange is the inverse of r²SCAN's optical permittivity. G₀W₀ gives only the slope of the host's gap, on r²SCAN's orbitals and lattice and among 4×4×4 k-points, and warned that its gap or screening isn't converged. Each relaxed cell was searched for lower electronic states, with an open shell's net spin held. A strained one starts from the unstrained structure and magnetic order, so another form may come lower under strain. Dipoles come from the stress less the perfect supercell's, averaged over the defect's own symmetry. Charged formation energies have Kumagai and Oba's correction, with r²SCAN's static permittivity and its slope in the strain. Their dipoles take the band edge's own slope, in place of the program's estimated offset.", "known_error": "Against measurements, and as a share of their mean size, HSE06 missed the volumes of 12 dopants in Si, Ge, GaAs and diamond by 20% on average, the pressure shifts of 16 levels in Si, Ge, GaAs and InP by 19%, and the traceless dipoles of 6 defects in Si and diamond by 26%, with every clear sign right. Most of those levels' shifts are largely the band's own. No other host was checked, and so no oxide or nitride.", "definitions": "Strain and stress are positive in tension. The conventional cell's a lies along x and its b in the plane of x and y, and tensors are listed as xx, yy, zz, yz, xz and xy. The elastic dipole is minus the formation energy's slope in the strain, with the atoms' chemical potentials fixed. The relaxation volume is that energy's slope in the pressure, where 1 Å³ is 6.24 meV/GPa. It's the crystal's change of volume at a fixed number of sites. An atom's listed neighbours are only its nearest, and may leave out bonds that are over about a tenth longer. A charged defect's values depend on where its electrons go, and have the Fermi level tied to the valence band's top unless they name the conduction band. Where a strain splits either edge, dipoles and slopes take its mean, while the series takes the highest valence state and the lowest conduction one. Under biaxial strain the crystal is a film on the named plane with a free face, and under uniaxial stress a bar along the named direction with free sides, both by linear elasticity. The values hold only for the printed form and its copies under the host's symmetry. Any form on an unlike site or along an unlike bond wasn't strained, though it can lie close in energy and have slopes of the other sign.", "notes": ["By the search it can also take the charge -2, at which it wasn't strained.", "All the methods share a supercell and k-point that needn't have the host's symmetry. Where an unpaired electron has nearly equal orbitals to choose from, that can pick one or turn the dipole."], "host_crystal": {"space_group": "P4_2/mnm", "a_b_c_Å": {"HSE06": [4.408, 4.408, 2.861], "DD-r²SCAN": [4.369, 4.369, 2.844], "r²SCAN": [4.412, 4.412, 2.87]}, "volume_per_atom_Å3": {"HSE06": 9.27, "DD-r²SCAN": 9.05, "r²SCAN": 9.31}, "bulk_modulus_GPa": {"HSE06": 244, "DD-r²SCAN": 274, "r²SCAN": 241}, "elastic_constants_in_HSE06_GPa": {"C11": 330, "C12": 179, "C13": 183, "C33": 603, "C44": 158, "C66": 261}, "band_gap_eV": {"HSE06": 3.85, "DD-r²SCAN": 5.43, "r²SCAN": 2.5}, "gap_under_pressure_meV_per_GPa": {"HSE06": 52.8, "DD-r²SCAN": 52.1, "r²SCAN": 51.4, "G₀W₀": 64.3}, "dipole_to_add_per_unit_charge_for_the_conduction_band_in_HSE06_eV": [11.6, 11.6, 20.1, 0.0, 0.0, 0.0]}, "states": [{"charge": 1, "net_spin_μB": 0, "structure_in_HSE06": {"point_group_within_0.1_Å": "mmm", "in_words": "One Ag has 6 O at 1.95 Å, and lies on a site of Ge, which in the perfect crystal has 6 neighbours at a mean 1.89 Å.", "nearest_atoms_Å": ["Ag 0.00 0.00 0.00", "O -1.38 -1.38 0.00", "O 1.38 1.38 0.00", "O 0.87 -0.87 1.51", "O -0.87 0.87 -1.51", "O -0.87 0.87 1.51", "O 0.87 -0.87 -1.51"]}, "Bader_charges_and_volumes_in_HSE06": "Ag +1.70 e and 9.9 Å³; the perfect host's Ge +2.64 e and 5.9 Å³; the perfect host's O -1.32 e and 11.0 Å³", "elastic_dipole_eV": {"HSE06": [7.0, 7.0, 12.4, 0.0, 0.0, -1.6], "DD-r²SCAN": [7.4, 7.4, 13.1, 0.0, 0.0, -1.7], "r²SCAN": [7.6, 7.6, 13.6, 0.0, 0.0, -0.7]}, "relaxation_volume_Å3": {"HSE06": 5.1, "DD-r²SCAN": 4.9, "r²SCAN": 5.7}, "relaxation_volume_with_the_Fermi_level_at_the_conduction_band_Å3": {"HSE06": 13.5, "DD-r²SCAN": 13.2, "r²SCAN": 13.9}, "slopes_of_the_formation_energy": {"meV_per_%_of_biaxial_strain": {"(0 0 1)": {"HSE06": -64, "DD-r²SCAN": -68, "r²SCAN": -69}}, "meV_per_%_of_strain_under_uniaxial_stress": {"[1 0 0]": {"HSE06": -18, "DD-r²SCAN": -18, "r²SCAN": -18}}}}, {"charge": 0, "net_spin_μB": 1, "structure_in_HSE06": {"point_group_within_0.04_Å": "mmm", "in_words": "One Ag has 6 O at 1.96 to 2.05 Å, and lies on a site of Ge, which in the perfect crystal has 6 neighbours at a mean 1.88 Å. The largest moments, in μB, are 0.42 on Ag, 0.17 on O and 0.17 on O.", "nearest_atoms_Å": ["Ag 0.00 0.00 0.00", "O -0.88 -0.88 1.52", "O 0.88 0.88 1.52", "O -0.88 -0.88 -1.52", "O 0.88 0.88 -1.52", "O -1.45 1.45 0.00", "O 1.45 -1.45 0.00"]}, "Bader_charges_and_volumes_in_HSE06": "Ag +1.59 e and 10.4 Å³", "elastic_dipole_eV": {"HSE06": [12.1, 12.1, 12.8, 0.0, 0.0, -3.7], "DD-r²SCAN": [13.1, 13.1, 13.5, 0.0, 0.0, -3.8], "r²SCAN": [12.5, 12.5, 13.7, 0.0, 0.0, -3.8]}, "relaxation_volume_Å3": {"HSE06": 8.0, "DD-r²SCAN": 7.7, "r²SCAN": 8.5}, "slopes_of_the_formation_energy": {"meV_per_%_of_biaxial_strain": {"(0 0 1)": {"HSE06": -165, "DD-r²SCAN": -180, "r²SCAN": -167}}, "meV_per_%_of_strain_under_uniaxial_stress": {"[1 0 0]": {"HSE06": -45, "DD-r²SCAN": -47, "r²SCAN": -44}}}}, {"charge": -1, "net_spin_μB": 2, "structure_in_HSE06": {"point_group_within_0.04_Å": "mmm", "in_words": "One Ag has 6 O at 2.04 to 2.05 Å and 2 Ge at 2.90 Å, and lies on a site of Ge, which in the perfect crystal has 6 neighbours at a mean 1.88 Å. The largest moments, in μB, are 0.94 on Ag, 0.16 on O, 0.16 on O and 0.16 on O.", "nearest_atoms_Å": ["Ag 0.00 0.00 0.00", "O -1.44 1.44 0.00", "O 1.44 -1.44 0.00", "O -0.91 -0.91 1.60", "O 0.91 0.91 1.60", "O -0.91 -0.91 -1.60", "O 0.91 0.91 -1.60", "Ge 0.00 0.00 2.90", "Ge 0.00 0.00 -2.90"]}, "Bader_charges_and_volumes_in_HSE06": "Ag +1.44 e and 11.1 Å³", "elastic_dipole_eV": {"HSE06": [13.9, 13.9, 20.9, 0.0, 0.0, -3.5], "DD-r²SCAN": [15.2, 15.2, 21.9, 0.0, 0.0, -3.7], "r²SCAN": [14.2, 14.2, 21.1, 0.0, 0.0, -3.6]}, "relaxation_volume_Å3": {"HSE06": 9.8, "DD-r²SCAN": 9.6, "r²SCAN": 10.2}, "relaxation_volume_with_the_Fermi_level_at_the_conduction_band_Å3": {"HSE06": 1.3, "DD-r²SCAN": 1.2, "r²SCAN": 1.9}, "slopes_of_the_formation_energy": {"meV_per_%_of_biaxial_strain": {"(0 0 1)": {"HSE06": -151, "DD-r²SCAN": -170, "r²SCAN": -155}}, "meV_per_%_of_strain_under_uniaxial_stress": {"[1 0 0]": {"HSE06": -41, "DD-r²SCAN": -45, "r²SCAN": -41}}}}], "levels": [{"transition": "(+1/0)", "above_the_valence_band_eV": {"HSE06": 0.85, "DD-r²SCAN": 1.35, "r²SCAN": 0.27}, "growth_of_its_distance_from_the_valence_band_meV_per_GPa": {"HSE06": 18, "DD-r²SCAN": 18, "r²SCAN": 17}, "growth_of_its_distance_from_the_conduction_band_meV_per_GPa": {"HSE06": 34, "DD-r²SCAN": 34, "r²SCAN": 34}}, {"transition": "(0/-1)", "above_the_valence_band_eV": {"HSE06": 1.48, "DD-r²SCAN": 1.9, "r²SCAN": 0.88}, "growth_of_its_distance_from_the_valence_band_meV_per_GPa": {"HSE06": 11, "DD-r²SCAN": 11, "r²SCAN": 11}, "growth_of_its_distance_from_the_conduction_band_meV_per_GPa": {"HSE06": 42, "DD-r²SCAN": 41, "r²SCAN": 41}}], "agreement_of_the_methods": "Each of the defect's volumes and slopes has 3 methods. Of the 15 that aren't close to zero, they agree on every sign, and their range is a median 7% of the largest size. They agree on the order of the charges' volumes.", "series_in_HSE06": {"hydrostatic_pressure": {"volume_change_%": [-1.5, 0.0, 1.5], "pressure_GPa": [3.84, 0.0, -3.49], "band_gap_eV": [4.052, 3.854, 3.665], "charge_+1": {"change_in_formation_energy_meV": [118, 0, -116], "the_same_at_the_conduction_band_meV": [317, 0, -305], "mean_distance_from_Ag_to_its_6_nearest_O_Å": [1.938, 1.947, 1.957]}, "charge_0": {"change_in_formation_energy_meV": [187, 0, -180], "mean_distance_from_Ag_to_its_6_nearest_O_Å": [1.982, 1.992, 2.002]}, "charge_-1": {"change_in_formation_energy_meV": [229, 0, -220], "mean_distance_from_Ag_to_its_6_nearest_O_Å": [2.037, 2.047, 2.058]}, "(+1/0)_above_the_valence_band_eV": [0.915, 0.847, 0.783], "(0/-1)_above_the_valence_band_eV": [1.527, 1.484, 1.445]}, "biaxial_strain_on_(0 0 1)": {"strain_%": [-2.0, -1.0, 0.0, 1.0, 2.0], "stress_GPa": [-8.97, -4.23, 0.0, 3.73, 6.98], "volume_change_per_unit_strain": 1.39, "band_gap_eV": [4.126, 3.977, 3.854, 3.756, 3.685], "rise_of_the_valence_top_beyond_its_mean_slope_meV": [-15, -4, 0, -4, -15], "charge_+1": {"change_in_formation_energy_meV": [133, 66, 0, -63, -121], "the_same_at_the_conduction_band_meV": [405, 190, 0, -161, -290], "mean_distance_from_Ag_to_its_6_nearest_O_Å": [1.934, 1.941, 1.947, 1.954, 1.96]}, "charge_0": {"change_in_formation_energy_meV": [359, 172, 0, -156, -295], "mean_distance_from_Ag_to_its_6_nearest_O_Å": [1.976, 1.984, 1.992, 1.999, 2.007]}, "charge_-1": {"change_in_formation_energy_meV": [352, 164, 0, -139, -251], "mean_distance_from_Ag_to_its_6_nearest_O_Å": [2.031, 2.039, 2.047, 2.056, 2.064]}, "(+1/0)_above_the_valence_band_eV": [1.073, 0.953, 0.847, 0.753, 0.673], "(0/-1)_above_the_valence_band_eV": [1.477, 1.476, 1.484, 1.502, 1.528]}, "uniaxial_stress_along_[1 0 0]": {"strain_%": [-1.0, 0.0, 1.0], "stress_GPa": [-2.19, 0.0, 2.19], "volume_change_per_unit_strain": 0.38, "band_gap_eV": [3.891, 3.854, 3.829], "rise_of_the_valence_top_beyond_its_mean_slope_meV": [-7, 0, -6], "charge_+1": {"change_in_formation_energy_meV": [8, 0, -26], "the_same_at_the_conduction_band_meV": [45, 0, -51], "mean_distance_from_Ag_to_its_6_nearest_O_Å": [1.946, 1.947, 1.949]}, "charge_0": {"change_in_formation_energy_meV": [42, 0, -48], "mean_distance_from_Ag_to_its_6_nearest_O_Å": [1.99, 1.992, 1.994]}, "charge_-1": {"change_in_formation_energy_meV": [45, 0, -38], "mean_distance_from_Ag_to_its_6_nearest_O_Å": [2.045, 2.047, 2.05]}, "(+1/0)_above_the_valence_band_eV": [0.881, 0.847, 0.825], "(0/-1)_above_the_valence_band_eV": [1.488, 1.484, 1.494]}}, "run_times": ["HSE06 relaxation and search for lower states of the perfect supercell, in the DFT code (144 atoms): 21 s on one H200.", "HSE06 relaxation and search for lower states, in the DFT code, 3 runs (144 atoms): 31 to 33 s each on one H100.", "HSE06 relaxations and searches for lower states under strain of the perfect supercell, in the DFT code, 2 runs (144 atoms): 35 to 42 s each on one H200.", "HSE06 relaxations and searches for lower states under strain of the perfect supercell, in the DFT code (144 atoms): 75 s on one H100.", "HSE06 relaxations and searches for lower states under strain, in the DFT code, 3 runs (144 atoms): 151 to 186 s each on one H100.", "DD-r²SCAN relaxation and search for lower states of the perfect supercell, in the DFT code (144 atoms): 28 s on one H200.", "DD-r²SCAN relaxation and search for lower states, in the DFT code, 3 runs (144 atoms): 39 to 41 s each on one H100.", "r²SCAN relaxation and search for lower states of the perfect supercell, in the DFT code (144 atoms): 155 s on 8 vCPUs (Intel Xeon).", "r²SCAN relaxation and search for lower states, in the DFT code, 3 runs (144 atoms): 234 to 510 s each on 8 vCPUs (AMD EPYC, Intel Xeon)."]}